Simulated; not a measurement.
{"formula": "CmZr2F12", "space_group": "C2/m", "property": "plasma frequency and Fermi velocity", "method": {"name": "r²SCAN", "program": "The DFT code and BoltzTraP2 26.3.1", "known_error": "In our tests on 28 metals, its plasma frequencies missed the measured ones by 13% in the median and were mostly too high, most of all in the magnets Fe and FeSn, at 1.7 and 2.6 times the measured."}, "notes": ["BoltzTraP2 interpolated the bands from 418 irreducible k-points. The sums over the Fermi surface are at 300 K, without spin–orbit coupling. The plasma frequency is Drude's, unscreened. All electrons are taken to have one mean free path λ, which isn't calculated. Correlations that make electrons heavier are left out.", "In reality an actinide's 5f bands are much changed by spin–orbit coupling and by correlation, which are left out, so these figures are only a rough guide wherever those bands reach the Fermi level.", "These are the figures of the magnetic order that is given, and can change much with that order.", "The remaining notes are on the crystal's structure and ground state.", "Nearly all the compounds of Cm from which the hull is built are copies of like elements' compounds, so a missing competing phase is likelier than usual.", "A partly filled 5f shell has several states in r²SCAN, and a calculation can end in one that is up to 0.1 eV per atom above the lowest, with another gap and another ranking of the magnetic orders.", "The ground state's moments on curium are the spins alone, without the orbital moments that spin–orbit coupling brings. The real moments on curium, and their order, may be quite different, or they may vanish.", "r²SCAN can choose the wrong magnetic order in a metal."], "caution": "Some of these results are doubtful; see the notes after them.", "values": {"plasma_frequency_eV": 0.31, "rms_fermi_velocity_1e5_m_per_s": 0.38, "resistivity_times_mean_free_path_1e-16_ohm_m2": 205, "lowest_plasma_frequency_eV": 0.16, "highest_plasma_frequency_eV": 0.38, "resistivity_times_mean_free_path_along_best_axis_1e-16_ohm_m2": 144, "resistivity_times_mean_free_path_along_worst_axis_1e-16_ohm_m2": 544, "spin_polarisation_of_current_percent": 100}, "structure": {"cell": {"a": 12.504, "b": 10.318, "c": 7.84, "beta": 128.34}, "sites": [["Cm", "4g", 0, 0.2214, 0], ["Zr", "4i", 0.1902, 0, 0.5692], ["Zr", "4i", 0.3499, 0, 0.2218], ["F", "2a", 0, 0, 0], ["F", "2c", 0, 0, 0.5], ["F", "4h", 0, 0.3846, 0.5], ["F", "4i", 0.2234, 0, 0.861], ["F", "4i", 0.2924, 0, 0.4333], ["F", "8j", 0.0644, 0.3713, 0.8661], ["F", "8j", 0.0797, 0.139, 0.3299], ["F", "8j", 0.1818, 0.3472, 0.2779], ["F", "8j", 0.2083, 0.1446, 0.1086]], "relaxed_in": "r²SCAN", "starting_structure": "a guess, made by putting other elements into another crystal's structure, with its cell estimated from like compounds, by learned potentials and a fit to DFT's volumes"}, "ground_state": {"method": "r²SCAN", "program": "dft", "energy_above_hull_meV_per_atom": 15, "magnetic_order": "ferromagnetic"}, "notes_on_the_results": {"notes": ["The plasma frequency is 0.38 eV at 5° from c, 0.35 along b and 0.16 at 5° from the normal to the bc plane, with a root mean square of 0.31.", "The resistivity times λ is 144 × 10⁻¹⁶ Ω m² at 3° from c, 171 along b and 544 at 3° from the normal to the bc plane, with a harmonic mean of 205.", "The mean plasma frequency is 0.31 eV for the majority spin and 0.00 eV for the minority spin, which add in squares. In these sums the two spins have 0.35 and 0.00 states per eV and atom. With one relaxation time, the current's spin polarisation is 100%, in favour of the majority spin.", "A plasma frequency under 0.2 eV may be mostly the k-mesh's noise.", "The remaining notes are on the crystal's structure and ground state.", "The ground state's Fermi level lies about 0.3 eV below a gap of about 3.1 eV, with 2 holes between them for every 30 atoms. r²SCAN puts the filled 5f levels of curium too high and the empty ones too low, which can close a gap, and then makes its magnetic order unreliable. Such salts are usually insulators, so the real crystal may well have a gap."]}, "run_times": {"this_property": ["r²SCAN single point with band energies, 8 runs (30 atoms, 256 k-points, spin-polarised): from 3.1 min (bands at 57 k-points) to 5.7 min (bands at 160 k-points) on 16 vCPUs (Intel Xeon), summing to 37 min.", "BoltzTraP2, band interpolation and Boltzmann transport, 3 runs (30 atoms, 20 bands): from 5 s (57 irreducible k-points) to 6 s (418 irreducible k-points) on 4 vCPUs (Intel Xeon), summing to 16 s.", "Together these used 9.9 vCPU-hours."]}}